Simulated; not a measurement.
{"formula": "Zr3SnS", "space_group": "Pnma", "property": "orbital make-up of the electronic states", "method": {"name": "r²SCAN, with Löwdin's projections of the states", "program": "our DFT code", "known_error": "In our tests on 61 crystals, our DFT code and VASP agreed within 0.05 eV on a centre and 1 point on a share nine times in ten, but another choice of orbitals often changes a share by 10 to 60% of itself, and typically moves a centre by 0.1 eV, or by 0.3 for an early metal's d and 0.7 for a metal's p."}, "notes": ["Our DFT code projects the states on free atoms' orbitals, made orthogonal by Löwdin's method, and our own script averages over energy, so counts and shares are approximate.", "A shell's centre is the mean energy of the middle 80% of its filled states, over all its element's atoms, and its marks are the means around their 10% and 90% points. Its count includes its share of the bonds, so a formally empty shell has one too.", "Energies are from the Fermi level, and states are counted down to −17 eV. A shell may have gaps between its marks, so its centre is a mean and needn't be a level. Weight in a distant band can pull a mark far out, and the centre too.", "Densities of states are of both spins, and are converged to about 5%, except beside narrow peaks and in dips. Those at the Fermi level are averaged over about 0.1 eV, so beside a steep edge they take in its tail.", "The rest of the states lies in shells that aren't named, such as most elements' outer s, or in no orbital, as between the atoms. Most metals' empty p shells aren't projected on, so their neighbours' counts and shares take in part of that weight.", "These states are calculated without spin–orbit coupling, which would split Sn 5p."], "structure": {"cell": {"a": 8.195, "b": 3.755, "c": 13.5}, "sites": [["Zr", "4c", 0.0254, 0.25, 0.1137], ["Zr", "4c", 0.1545, 0.25, 0.5056], ["Zr", "4c", 0.3039, 0.25, 0.7801], ["Sn", "4c", 0.4194, 0.25, 0.1726], ["S", "4c", 0.1605, 0.25, 0.9446]], "relaxed_in": "r²SCAN", "starting_structure": "a guess, made by putting other elements into another crystal's structure, and relaxing or resizing it with learned potentials"}, "values": {"filled_shells": {"Zr 4d": {"electrons_per_atom": 3.2, "centre_eV": -2.3, "lower_mark_eV": -6.8, "upper_mark_eV": -0.5}, "Sn 5s": {"electrons_per_atom": 1.3, "centre_eV": -8.12, "lower_mark_eV": -8.9, "upper_mark_eV": -6.2}, "Sn 5p": {"electrons_per_atom": 3.0, "centre_eV": -2.89, "lower_mark_eV": -4.4, "upper_mark_eV": -1.7}, "S 3p": {"electrons_per_atom": 4.3, "centre_eV": -6.17, "lower_mark_eV": -6.9, "upper_mark_eV": -4.9}}, "states_at_the_fermi_level_per_eV_per_atom": 0.41, "mean_states_per_eV_per_atom_in_ranges_from_the_fermi_level": {"−1.5 to 0 eV": 0.67, "−0.3 to 0 eV": 0.37, "0 to 0.3 eV": 0.53, "0 to 1.5 eV": 0.64}, "shares_at_the_fermi_level_percent": {"Zr 4d": 86, "Sn 5p": 4, "S 3p": 3, "the rest": 8}, "states_at_the_fermi_level_per_eV_per_atom_of_its_element": {"Zr 4d": 0.58, "Sn 5s": 0.007, "Sn 5p": 0.074, "S 3p": 0.054}}, "ground_state": {"method": "r²SCAN", "program": "our DFT code", "energy_above_hull_meV_per_atom": 5, "magnetic_order": "none"}, "notes_on_the_results": {"notes": ["Within 1.5 eV of the Fermi level the density of states, per eV and atom and averaged over about 0.1 eV, is highest (1.22) at −1.15 eV. It stays above half of that from −1.33 to −0.78 eV. Within 1.5 eV of the Fermi level it is lowest (0.36) at −0.20 eV."]}, "run_times": {"this_property": ["Our DFT code, r²SCAN single point with density of states (20 atoms, 150 k-points, 720-point k-mesh for the density of states): 60 s on 16 vCPUs (Intel Xeon)."]}}